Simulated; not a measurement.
{"title": "Electromigration barriers: the Si vacancy in Ru2Si", "crystal": {"formula": "Ru2Si", "structure": "space group Pnma", "space group": "Pnma (62)", "r²SCAN conventional cell's edges in Å, and its angles": [5.265, 4.005, 7.392, 90.0, 90.0, 90.0]}, "method": "Plane-wave PAW DFT in our DFT code, in a periodic cell of 96 sites, at the perfect crystal's lattice at 0 K, with no spin–orbit coupling or zero-point energy. The learned potential PET-MAD proposed the starting structures, and gives none of the values. Structures and vibrations are r²SCAN's, without spin, with 0.25 eV of Gaussian smearing and k-points about 0.24 Å⁻¹ apart. Energies are single points on an interpolated mesh that is three times as fine, extrapolated from 0.15 eV of smearing to none, each with a search for lower electronic and magnetic states at 0.39 Å⁻¹. PBEsol and RPBE take those structures, scaled to their own volumes of the crystal. The smooth cutoff's middle is 450 eV in r²SCAN and 360 eV in the others. Each energy is corrected to zero pressure, by r²SCAN's stress and bulk modulus. The vibrations of form 2, the saddle of hop 8, the saddle of hop 9 and the saddle of hop 10 were run separately, in 66 minutes on an H100, and aren't among its listed runs.", "lab_check": "This method missed its lab check. The main method differed from the measured values of 12 energies of vacancies' formation and migration by 12% on average; 5 elements' activation energies of self-diffusion by 3% on average; 5 elements' diffusion coefficients at high temperatures by a factor of 6.9 on average (all too low); 7 tracers' activation energies in compounds by 27% on average (5 too high); and 4 tracers' diffusion coefficients in compounds by a factor of 110 on average (all too low). Those are in Al, Co, Cu, Mo, MoSi2, Ni2Si, Ni3Al, NiAl, TiAl and W, and we found no firm value for Ru, Rh or Ir. Only the compounds' tracers were outside our limits. Compounds were taken as exactly stoichiometric, though a slight excess of one element can move their energies by more than these misses.", "our_tests": "In r²SCAN, in five or six crystals of high symmetry, cells of over twice the size moved 24 single defects' formation energies by 2% on average (0.13 eV at most), and 10 vacancies' barriers by 2% (0.08 eV). One of those cells' 9 searches for an interstitial missed its lowest form, by 0.2 eV. Denser k-points moved such energies by under 1% on average, and prefactors by up to threefold. A second search, on another potential, repeated 20 of 20 defects' barriers, and VASP's single points differed on 13 by under 1% on average (0.04 eV at most). A search can still miss a lower form or route. ", "about": "As this defect travels it carries 1 Si atom the other way. A migration barrier is the highest saddle of the lowest route found on which the defect advances without end, over the lowest form that has the same atoms, which needn't lie on that route. How much it carries depends on its number too, so the activation energy adds its formation energy, with atoms taken from or given to the bulk. That is an effective energy at 300 °C, with the chemical potentials that the bulk's single defects set at the exact composition. Rates are from classical harmonic transition-state theory, with the forms in equilibrium with each other, and are poor for barriers under about 0.15 eV. All methods use r²SCAN's vibrations of all the free atoms, in which any mode under 1.0 THz counts as that, but for a saddle's unstable one. Diffusion is that of a walk on the listed hops. A hop with no prefactor of its own takes that of r²SCAN's limiting one, and a form with no vibrations of its own takes the entropy of r²SCAN's lowest. The walk's count of parallel paths can be threefold off. The temperatures stand for a working chip, an accelerated test and the hottest step in making its wiring, at zero pressure. The current's force isn't calculated here. Lengths are in Å, volumes in Å³, charges in e and moments in μB. Bader charges are rough, and are left out where the program found their basins unstable. In r²SCAN the Si vacancy rests at 0 K as Ru vacancy and Ru on Si's site, which is 0.57 eV lower, and its barrier counts from there.", "search": {"about": "The potential tried hops of near atoms of either element into an empty site, and of two in a chain where one alone fell back. The defect had to stay within about 5 Å across, with at most three further misplaced atoms or empty sites. It sought no saddle over 7 eV. r²SCAN screened the likely hops by single points, and refined the lowest routes by climbing-image elastic bands.", "on the potential": {"forms": 111, "elastic bands": 488}, "in r²SCAN": {"single points": 57, "relaxations": 14, "elastic bands": 11}}, "effective formation energy of its lowest form, eV": {"r²SCAN": 2.24, "PBEsol": 2.41, "RPBE": 2.11, "spread": "0.30 eV, or 13% of their mean size"}, "binding energy of form 1 against its parts far apart (Ru vacancy and Ru on Si's site), in eV, positive if bound": {"r²SCAN": 0.31, "PBEsol": 0.28, "RPBE": 0.27}, "supercell": [[0.0, -8.0107, 7.3918], [0.0, 8.0107, 7.3918], [-10.5297, 0.0, 7.3918]], "perfect crystal, in r²SCAN": {"Si": {"mean Bader charge": 0.75, "mean Bader volume": 9.7}, "Ru": {"mean Bader charge": -0.37, "mean Bader volume": 14.6}}, "forms, with energies over each method's lowest": [{"form": 1, "energy, eV": {"r²SCAN": 0.0, "PBEsol": 0.0, "RPBE": 0.0}, "in r²SCAN": {"parts": [{"part": "Ru vacancy", "site's multiplicity and symmetry": "4, .m.", "neighbours": {"Ru": "1 at 2.14, 1 at 2.53, 1 at 2.56, 2 at 2.67, 2 at 2.74, 2 at 3.01", "Si": "1 at 2.34, 2 at 2.35, 1 at 3.00"}, "neighbours in the perfect cell": {"Si": "2 at 2.44, 1 at 2.47, 1 at 2.50, 1 at 2.82", "Ru": "1 at 2.73, 3 at 2.76, 4 at 2.83"}, "neighbours' mean Bader charges": {"Ru": -0.28, "Si": 0.74}}, {"part": "Ru on Si's site", "neighbours": {"Ru": "2 at 2.47, 1 at 2.53, 1 at 2.59, 4 at 2.61, 1 at 2.94, 1 at 3.10"}, "Bader charge": 0.11, "Bader volume": 14.2}], "the parts' distances from each other, from an antisite's lattice site": [2.47], "structure": {"elements, in order": "Si31Ru64", "positions": [[-4.0525, -1.0452, 11.7877], [-3.6862, -3.004, 8.2752], [-1.6343, -0.9737, 14.0924], [-1.028, 1.0867, 10.351], [-4.229, 2.9999, 11.823], [-3.7173, 1.0434, 8.1184], [-1.5637, -4.9808, 6.6838], [-1.0282, 0.9159, 2.9592], [-4.052, -4.9629, 11.7876], [-3.7173, 0.959, 15.5102], [-1.6342, 2.9762, 6.7006], [-1.0845, 5.0066, 10.3332], [-4.2291, -0.9974, 4.431], [-3.6478, 5.0067, 8.0723], [-1.5635, -1.0274, 6.6837], [-6.3503, 5.0066, 10.2989], [-9.465, -1.0038, 19.1938], [-8.9415, -3.0042, 15.5078], [-6.8049, -1.0137, 6.6559], [-6.2993, 1.0029, 10.4005], [-9.465, 3.0062, 11.8021], [-8.9451, 0.9916, 8.0844], [-6.8047, 3.0163, 14.0475], [-6.2994, 0.9997, 17.7923], [-9.5035, -5.0066, 11.7975], [-8.945, 1.0109, 15.4763], [-6.8127, -5.0478, 14.0563], [-6.5, -3.004, 10.2983], [-9.5036, -1.0017, 11.7975], [-9.0073, 5.0067, 15.4829], [-6.8128, -0.9604, 14.0564], [-5.1815, -1.0761, 9.6024], [-0.1142, 5.0066, 5.2532], [-2.519, -1.0631, 9.0568], [-2.7116, -3.0041, 13.0021], [-1.3775, -3.0041, 10.385], [-1.6288, -0.8742, 11.6063], [-0.8634, -3.004, 7.9127], [-4.3656, -1.034, 14.2452], [-5.1901, 3.0111, 9.5041], [-0.0556, 1.0459, 12.672], [-2.5638, 3.023, 8.9694], [-2.6976, 1.0508, 13.2428], [-3.5004, 1.0003, 10.5926], [-1.7701, 3.03, 11.5802], [-0.8821, 0.9683, 7.9001], [-4.3557, 3.0079, 14.366], [-5.1816, -4.932, 9.6026], [-0.0557, 0.9565, 5.2803], [-2.519, -4.945, 9.0569], [-2.6976, 0.9517, 5.8511], [-3.5003, -7.0085, 10.5926], [-1.6285, 2.8767, 4.2148], [-0.8821, -6.9765, 7.9001], [-4.3655, 3.0366, 6.8535], [-5.1901, -1.0085, 16.8958], [-0.0912, -3.0041, 5.2567], [-2.5637, 6.9903, 8.9693], [-2.7257, -3.004, 5.8651], [-3.5344, 5.0066, 10.6145], [-1.7702, -1.0275, 4.1883], [-0.9451, 5.0067, 7.792], [-4.3557, -1.0054, 6.974], [-10.4671, -1.013, 16.9121], [-5.3531, 5.0066, 12.6582], [-7.8165, -1.0006, 16.3409], [-7.981, 5.0066, 13.2238], [-8.8101, -3.0042, 17.9935], [-7.0146, 6.9946, 11.5584], [-6.1164, -3.0041, 15.1785], [-9.7041, 7.0147, 14.2744], [-10.467, -4.9953, 16.912], [-5.3153, 0.9977, 12.6701], [-7.8165, 3.0031, 8.949], [-7.9607, 1.0304, 13.2082], [-8.7851, 1.0032, 10.5845], [-7.0147, 3.0186, 11.5583], [-6.1414, 0.9577, 7.9275], [-9.7042, 2.9985, 14.2744], [-10.4562, 3.041, 16.8828], [-5.3153, 1.005, 5.2783], [-7.8366, 3.0253, 16.3366], [-7.9606, -7.0385, 13.2082], [-8.7851, 0.9993, 17.9763], [-7.0817, -5.0327, 11.5892], [-6.1415, 1.0449, 15.3193], [-9.6325, -5.0026, 14.2872], [-10.4562, -1.0384, 9.491], [-5.3134, -3.0041, 12.425], [-7.8365, -1.0227, 8.9449], [-7.961, -3.0041, 13.2025], [-8.8483, -3.0041, 10.5977], [-7.0817, -0.9753, 11.5892], [-6.1131, -3.0041, 7.8724], [-9.6323, -1.0057, 14.2874]]}}}, {"form": 2, "energy, eV": {"r²SCAN": 0.12, "PBEsol": 0.09, "RPBE": 0.11}, "in r²SCAN": {"parts": [{"part": "Ru vacancy", "site's multiplicity and symmetry": "4, .m."}, "Ru on Si's site"], "the parts' distances from each other, from an antisite's lattice site": [2.5], "its vibrations' entropy over form 1's, with thermal expansion, in k": 0.3, "its share of these defects at 300 °C": 0.1}}, {"form": 3, "energy, eV": {"r²SCAN": 0.34, "PBEsol": 0.29, "RPBE": 0.31}, "in r²SCAN": {"parts": [{"part": "Ru vacancy", "site's multiplicity and symmetry": "4, .m."}, "Ru on Si's site"], "the parts' distances from each other, from an antisite's lattice site": [2.44]}}, {"form": 4, "energy, eV": {"r²SCAN": 0.39, "PBEsol": 0.39, "RPBE": 0.35}, "in r²SCAN": {"parts": [{"part": "Ru vacancy", "site's multiplicity and symmetry": "4, .m."}, "Ru on Si's site"], "the parts' distances from each other, from an antisite's lattice site": [2.45]}}, {"form": 5, "energy, eV": {"r²SCAN": 0.53, "PBEsol": 0.51, "RPBE": 0.48}, "in r²SCAN": {"parts": [{"part": "Ru vacancy", "site's multiplicity and symmetry": "4, .m."}, "Ru on Si's site"], "the parts' distances from each other, from an antisite's lattice site": [2.49]}}, {"form": 6, "energy, eV": {"r²SCAN": 0.57, "PBEsol": 0.52, "RPBE": 0.49}, "in r²SCAN": {"parts": ["Si vacancy"]}}, {"form": 7, "energy, eV": {"r²SCAN": 0.81, "PBEsol": 0.81, "RPBE": 0.74}, "in r²SCAN": {"parts": [{"part": "Ru vacancy", "site's multiplicity and symmetry": "4, .m."}, "Ru on Si's site"], "the parts' distances from each other, from an antisite's lattice site": [2.87]}}, {"form": 8, "energy, eV": {"r²SCAN": 1.19, "PBEsol": 1.11, "RPBE": 1.14}, "in r²SCAN": {"parts": [{"part": "Ru vacancy", "site's multiplicity and symmetry": "4, .m."}, {"part": "Si on Ru's site", "site's multiplicity and symmetry": "4, .m."}, "Ru on Si's site", "Ru on Si's site"], "the parts' distances from each other, from an antisite's lattice site": [2.75, 2.44, 2.44, 2.45, 2.45, 4.01]}}, {"form": 9, "energy, eV": {"r²SCAN": 1.43, "PBEsol": 1.39, "RPBE": 1.34}, "in r²SCAN": {"parts": [{"part": "Ru vacancy", "site's multiplicity and symmetry": "4, .m."}, {"part": "Si on Ru's site", "site's multiplicity and symmetry": "4, .m."}, "Ru on Si's site", "Ru on Si's site"], "the parts' distances from each other, from an antisite's lattice site": [2.83, 2.44, 2.47, 2.47, 2.44, 4.01]}}, {"form": 10, "energy, eV": {"r²SCAN": 1.46, "PBEsol": 1.35, "RPBE": 1.34}, "in r²SCAN": {"parts": ["Si vacancy", {"part": "Si on Ru's site", "site's multiplicity and symmetry": "4, .m."}, "Ru on Si's site"], "the parts' distances from each other, from an antisite's lattice site": [2.45, 4.01, 2.45]}}, {"form": 11, "energy, eV": {"r²SCAN": 1.87, "PBEsol": 1.73, "RPBE": 1.71}, "in r²SCAN": {"parts": [{"part": "Ru vacancy", "site's multiplicity and symmetry": "4, .m."}, {"part": "Si on Ru's site", "site's multiplicity and symmetry": "4, .m."}, "Ru on Si's site", "Ru on Si's site"], "the parts' distances from each other, from an antisite's lattice site": [2.83, 2.5, 2.44, 2.87, 2.49, 4.24]}}, {"form": 12, "energy, eV": {"r²SCAN": 2.02, "PBEsol": 1.94, "RPBE": 1.87}, "in r²SCAN": {"parts": ["Si vacancy", {"part": "Si on Ru's site", "site's multiplicity and symmetry": "4, .m."}, "Ru on Si's site"], "the parts' distances from each other, from an antisite's lattice site": [2.87, 4.24, 2.49]}}], "hops, with energies likewise": [{"hop": 1, "from form": 4, "to form": 6, "moves": ["Ru goes 2.32 Å, from Si's site to Ru's site"], "saddle, eV": {"r²SCAN": 1.5, "PBEsol": 1.47, "RPBE": 1.36}}, {"hop": 2, "from form": 10, "to form": 4, "moves": ["Si goes 2.42 Å, from Ru's site to Si's site"], "saddle, eV": {"r²SCAN": 1.73, "PBEsol": 1.59, "RPBE": 1.55}}, {"hop": 3, "from form": 10, "to form": 8, "moves": ["Ru goes 2.05 Å, from Ru's site to Si's site"], "saddle, eV": {"r²SCAN": 2.05, "PBEsol": 1.97, "RPBE": 1.88}, "r²SCAN Vineyard prefactor from form 1, THz": 250.0}, {"hop": 4, "from form": 9, "to form": 1, "moves": ["Si goes 2.4 Å, from Ru's site to Si's site", "Ru goes 2.27 Å along about ⟨100⟩, from Si's site to Ru's site"], "saddle, eV": {"r²SCAN": 2.3, "PBEsol": 2.3, "RPBE": 2.11}}, {"hop": 5, "from form": 5, "to form": 3, "moves": ["Ru goes 2.9 Å, from Ru's site to Ru's site"], "saddle, eV": {"r²SCAN": 2.4, "PBEsol": 2.45, "RPBE": 2.22}}, {"hop": 6, "from form": 3, "to form": 9, "moves": ["Si goes 2.44 Å along about ⟨100⟩, from Si's site to Ru's site", "Ru goes 2.22 Å, from Ru's site to Si's site"], "saddle, eV": {"r²SCAN": 2.58, "PBEsol": 2.55, "RPBE": 2.36}}, {"hop": 7, "from form": 12, "to form": 5, "moves": ["Si goes 2.74 Å, from Ru's site to Si's site"], "saddle, eV": {"r²SCAN": 2.59, "PBEsol": 2.5, "RPBE": 2.34}}, {"hop": 8, "from form": 1, "to form": 7, "moves": ["Ru goes 2.71 Å along about ⟨12-1⟩, from Ru's site to Ru's site"], "saddle, eV": {"r²SCAN": 2.64, "PBEsol": 2.82, "RPBE": 2.48}, "r²SCAN Vineyard prefactor from form 1, THz": 15.0}, {"hop": 9, "from form": 3, "to form": 7, "moves": ["Ru goes 2.63 Å along about ⟨102⟩, from Ru's site to Ru's site"], "saddle, eV": {"r²SCAN": 2.76, "PBEsol": 2.75, "RPBE": 2.55}, "r²SCAN Vineyard prefactor from form 1, THz": 120.0}, {"hop": 10, "from form": 11, "to form": 12, "moves": ["Ru goes 1.98 Å along about ⟨001⟩, from Si's site to Ru's site"], "saddle, eV": {"r²SCAN": 2.83, "PBEsol": 2.73, "RPBE": 2.59}, "r²SCAN Vineyard prefactor from form 1, THz": 2200.0}, {"hop": 11, "from form": 7, "to form": 11, "moves": ["Si goes 2.85 Å along about ⟨10-2⟩, from Si's site to Ru's site", "Ru goes 2.04 Å, from Ru's site to Si's site"], "saddle, eV": {"r²SCAN": 2.87, "PBEsol": 2.7, "RPBE": 2.59}, "r²SCAN Vineyard prefactor from form 1, THz": 820.0}], "directions": {"along a": {"the hops in one period of r²SCAN's route, each in some orientation and sense": [11, 10, 7, 5, 6, 4, 8, 11, 10, 7, 5, 6, 4, 8], "limiting hop": {"r²SCAN": 11, "PBEsol": 8, "RPBE": 11}, "migration barrier, eV": {"r²SCAN": 2.87, "PBEsol": 2.82, "RPBE": 2.59, "spread": "0.28 eV, or 10% of their mean size"}, "each method's limiting saddle over the plain Si vacancy, eV": {"r²SCAN": 2.3, "PBEsol": 2.3, "RPBE": 2.11}, "activation energy, with its formation, eV": {"r²SCAN": 5.11, "PBEsol": 5.23, "RPBE": 4.71, "spread": "0.52 eV, or 10% of their mean size"}, "r²SCAN migration volume": 0.8, "rates": {"r²SCAN unstable mode, i THz": 4.4, "r²SCAN Vineyard prefactor from form 1, in the fixed cell, THz": 820.0, "prefactor with thermal expansion, as used, THz": 1300.0, "prefactor in a method with another limiting hop or lowest form, from r²SCAN's vibrations of those, with thermal expansion, as used, THz": {"PBEsol": 330.0}, "log10 of the passages over one such saddle each way, per second, over the number of defects in the lowest form": {"100 °C": {"r²SCAN": -23.7, "PBEsol": -23.6, "RPBE": -19.9, "spread": 3.8}, "300 °C": {"r²SCAN": -10.1, "PBEsol": -10.3, "RPBE": -7.7, "spread": 2.6}, "400 °C": {"r²SCAN": -6.4, "PBEsol": -6.6, "RPBE": -4.3, "spread": 2.3}}}, "log10 of the defect's own diffusion coefficient at 300 °C, in cm²/s": {"r²SCAN": -25.2, "PBEsol": -25.2, "RPBE": -22.9}, "limiting saddle, in r²SCAN": {"moving atoms": [{"element": "Si", "off the straight line": 0.03, "neighbours": {"Ru": "1 at 2.45, 1 at 2.49, 1 at 2.51, 1 at 2.53, 1 at 2.83, 1 at 3.06, 2 at 3.09", "Si": "2 at 2.59, 1 at 3.09"}, "Bader charge": 0.45, "Bader volume": 12.8}, {"element": "Ru", "off the straight line": 0.06, "neighbours": {"Si": "3 at 2.48, 1 at 2.99", "Ru": "1 at 2.49, 1 at 2.62, 1 at 2.67, 1 at 2.69, 1 at 2.79, 1 at 2.83, 2 at 2.87"}, "Bader charge": -0.3, "Bader volume": 15.0}], "structure": {"elements, in order": "Si31Ru64", "positions": [[-4.2134, -0.9744, 11.8315], [-3.8026, -3.0585, 8.1223], [-1.5996, -0.9868, 14.0044], [-0.9926, 1.076, 10.3894], [-4.1904, 2.9677, 11.7783], [-3.7098, 1.0885, 8.0684], [-1.5088, -5.0214, 6.634], [-1.0297, 0.9407, 2.9671], [-4.2376, -5.015, 11.7977], [-3.6912, 0.9863, 15.5187], [-1.5768, 3.0272, 6.6434], [-1.0923, 5.0277, 10.3058], [-4.1187, -0.9845, 4.4848], [-3.7339, 5.0273, 8.1643], [-2.2564, -1.014, 8.4947], [-6.3339, 5.0097, 10.3789], [-9.4948, -1.0277, 19.2011], [-8.906, -3.0043, 15.4855], [-6.75, -0.9947, 6.6061], [-6.3303, 1.0141, 10.3438], [-9.5044, 3.0414, 11.7622], [-8.9491, 0.9932, 8.0875], [-6.8379, 3.0095, 14.0402], [-6.3337, 1.0016, 17.751], [-9.4569, -5.0209, 11.7687], [-8.9716, 1.0224, 15.4688], [-6.8527, -4.9966, 14.0509], [-6.3106, -3.0076, 10.3677], [-9.4885, -0.9897, 11.8204], [-8.9312, 5.0166, 15.4918], [-6.8127, -0.9979, 14.0197], [-5.1384, -1.0101, 9.5324], [-0.1236, 5.0058, 5.2589], [-1.183, -2.9813, 10.2267], [-2.7453, -2.9975, 13.2333], [-3.5863, -3.0028, 10.6032], [-1.7606, -0.9408, 11.5414], [-0.8353, -2.9273, 7.7638], [-4.3636, -0.9986, 14.3178], [-5.1917, 3.0214, 9.5092], [-0.0734, 0.9936, 12.6568], [-2.5512, 3.0528, 8.9472], [-2.7171, 1.0455, 13.2172], [-3.4611, 0.9826, 10.513], [-1.76, 3.0365, 11.5663], [-0.9584, 0.9676, 7.8507], [-4.3884, 2.9794, 14.2904], [-5.1854, -5.0153, 9.5], [-0.0884, 1.0283, 5.2699], [-2.4876, -4.8799, 8.9819], [-2.6791, 1.0039, 5.84], [-3.4749, -6.9952, 10.5631], [-1.7529, 2.9509, 4.1425], [-0.8968, -7.015, 7.8758], [-4.4023, 3.0473, 6.8762], [-5.1867, -0.996, 16.9362], [-0.0798, -3.0157, 5.1828], [-2.5229, 6.9874, 9.0012], [-2.6637, -3.0235, 5.8869], [-3.515, 5.0149, 10.6343], [-1.7036, -1.0099, 4.28], [-0.8638, 5.0259, 7.8266], [-4.2672, -1.0048, 6.9918], [-10.4552, -0.9206, 16.8674], [-5.3301, 5.0165, 12.6603], [-7.8535, -0.9686, 16.2933], [-7.9887, 5.018, 13.1885], [-8.8137, -2.9942, 17.9599], [-7.0527, 7.0051, 11.5495], [-6.1839, -2.9941, 15.2827], [-9.6619, 7.012, 14.2925], [-10.4405, -5.0524, 16.8467], [-5.3337, 1.0043, 12.6275], [-7.8155, 2.9811, 8.9439], [-7.982, 0.9974, 13.1947], [-8.7933, 1.0107, 10.5987], [-7.0413, 3.0094, 11.5679], [-6.1324, 1.0028, 7.8638], [-9.645, 3.0221, 14.2676], [-10.4525, 3.0242, 16.8667], [-5.3254, 0.9701, 5.2553], [-7.8181, 2.9951, 16.3358], [-7.9659, -7.0127, 13.193], [-8.794, 0.9958, 17.9798], [-7.0034, -5.0067, 11.5759], [-6.1449, 1.0046, 15.2508], [-9.6183, -5.0076, 14.252], [-10.4201, -1.0233, 9.5096], [-5.3588, -2.9719, 12.6635], [-7.7786, -0.9815, 8.93], [-7.9953, -2.9788, 13.1907], [-8.7377, -3.0039, 10.5747], [-7.0316, -0.9874, 11.5412], [-6.1908, -2.9932, 7.8721], [-9.7518, -0.9876, 14.2772]]}}}, "along b": {"the hops in one period of r²SCAN's route, each in some orientation and sense": [3, 3, 2, 1, 1, 2], "limiting hop": {"r²SCAN": 3, "PBEsol": 3, "RPBE": 3}, "migration barrier, eV": {"r²SCAN": 2.05, "PBEsol": 1.97, "RPBE": 1.88, "spread": "0.17 eV, or 9% of their mean size"}, "form 1 isn't on this route, whose barrier from its own lowest form is, in eV": {"r²SCAN": 1.67, "PBEsol": 1.58, "RPBE": 1.53}, "each method's limiting saddle over the plain Si vacancy, eV": {"r²SCAN": 1.48, "PBEsol": 1.45, "RPBE": 1.4}, "activation energy, with its formation, eV": {"r²SCAN": 4.29, "PBEsol": 4.38, "RPBE": 4.0, "spread": "0.38 eV, or 9% of their mean size"}, "r²SCAN migration volume": -0.7, "rates": {"r²SCAN unstable mode, i THz": 2.9, "r²SCAN Vineyard prefactor from form 1, in the fixed cell, THz": 250.0, "prefactor with thermal expansion, as used, THz": 170.0, "log10 of the passages over one such saddle each way, per second, over the number of defects in the lowest form": {"100 °C": {"r²SCAN": -13.5, "PBEsol": -12.4, "RPBE": -11.2, "spread": 2.3}, "300 °C": {"r²SCAN": -3.8, "PBEsol": -3.1, "RPBE": -2.3, "spread": 1.5}, "400 °C": {"r²SCAN": -1.1, "PBEsol": -0.5, "RPBE": 0.1, "spread": 1.2}}}, "log10 of the defect's own diffusion coefficient at 300 °C, in cm²/s": {"r²SCAN": -19.0, "PBEsol": -18.3, "RPBE": -17.5}, "limiting saddle, in r²SCAN": {"moving atoms": [{"element": "Ru", "off the straight line": 0.3, "neighbours": {"Si": "1 at 2.38, 1 at 2.63, 1 at 3.08", "Ru": "1 at 2.52, 1 at 2.59, 1 at 2.63, 1 at 2.67, 1 at 2.92, 1 at 3.02"}, "Bader charge": -0.19, "Bader volume": 16.3}], "structure": {"elements, in order": "Si31Ru64", "positions": [[-4.0383, -0.9948, 11.8428], [-3.6789, -3.0629, 8.046], [-1.5956, -1.0025, 14.0456], [0.2337, -1.031, 9.2438], [-4.1875, 2.9877, 11.7971], [-3.6956, 1.0293, 8.1162], [-1.571, -5.0273, 6.661], [-1.0034, 1.0013, 3.0492], [-4.2561, -5.0368, 11.8129], [-3.6959, 0.9825, 15.5419], [-1.5918, 2.9498, 6.7132], [-1.1147, 5.0013, 10.3647], [-4.234, -1.0019, 4.4058], [-3.6915, 5.0389, 8.1051], [-1.5886, -0.9968, 6.6554], [-6.3364, 5.0007, 10.373], [-9.367, -0.9857, 19.3625], [-8.8582, -3.031, 15.4856], [-6.8046, -1.0124, 6.6888], [-6.3802, 1.0082, 10.3499], [-9.5323, 3.0268, 11.8177], [-8.9494, 1.0037, 8.1209], [-6.7927, 3.0115, 14.0554], [-6.474, 0.9815, 17.7017], [-9.5071, -5.0054, 11.7836], [-8.9447, 1.0443, 15.4556], [-6.8281, -4.9989, 14.0564], [-6.3257, -3.0221, 10.3822], [-9.4726, -0.9955, 11.8273], [-8.978, 5.0066, 15.5205], [-6.8331, -1.0149, 14.0323], [-5.1642, -0.9773, 9.5441], [-0.1158, 5.0907, 5.293], [-2.5579, -1.098, 8.9352], [-2.7236, -2.9449, 13.1466], [-3.6667, -3.0185, 10.5616], [-1.1713, -0.2528, 11.0008], [-0.8357, -3.014, 7.8513], [-4.3989, -0.9988, 14.2857], [-5.1952, 2.9897, 9.5328], [-0.0597, 1.0952, 12.8176], [-2.5633, 3.0342, 8.9704], [-2.6823, 0.9393, 13.1904], [-3.4071, 0.9756, 10.5434], [-1.7006, 2.8664, 11.5022], [-0.8759, 0.9485, 8.1012], [-4.3415, 2.9401, 14.291], [-5.1999, -5.0673, 9.5141], [-0.1007, 1.0068, 5.3389], [-2.5075, -4.9381, 9.0188], [-2.7118, 0.9928, 5.8702], [-3.4513, -7.0009, 10.6132], [-1.7561, 3.0371, 4.1971], [-0.8929, -6.9961, 7.9447], [-4.3722, 3.0452, 6.8937], [-5.198, -0.991, 16.9053], [-0.0838, -3.0187, 5.2215], [-2.556, 7.0062, 8.9683], [-2.6861, -3.0626, 5.7899], [-3.5285, 5.0004, 10.6037], [-1.7818, -1.0091, 4.1968], [-0.9095, 4.9987, 7.8588], [-4.3784, -1.0193, 6.8967], [-11.7053, -2.8378, 17.7407], [-5.34, 4.9842, 12.659], [-7.8498, -0.991, 16.3378], [-7.9751, 5.0284, 13.2464], [-8.8377, -2.9823, 18.0243], [-7.0043, 6.9977, 11.5668], [-6.1578, -3.0056, 15.2937], [-9.6995, 7.0222, 14.3521], [-10.4668, -4.9691, 16.9233], [-5.3088, 0.9972, 12.5846], [-7.8154, 2.9876, 8.9818], [-7.9689, 1.0056, 13.2051], [-8.8375, 1.0106, 10.6221], [-7.0692, 3.0176, 11.5813], [-6.1225, 1.0131, 7.8703], [-9.6917, 3.0405, 14.2635], [-10.4809, 3.0586, 16.915], [-5.3478, 0.9892, 5.2428], [-7.8337, 2.9916, 16.345], [-7.9645, -7.0331, 13.2345], [-8.9622, 0.9583, 18.0012], [-7.0571, -5.0476, 11.5616], [-6.1496, 0.9893, 15.2447], [-9.6261, -4.991, 14.3138], [-10.467, -1.0284, 9.5557], [-5.3644, -3.0097, 12.6563], [-7.8144, -0.9934, 8.9672], [-7.9803, -3.0132, 13.1965], [-8.7543, -2.9979, 10.5957], [-7.0333, -0.9986, 11.5573], [-6.1137, -3.0186, 7.9173], [-9.6644, -1.0146, 14.2841]]}}}, "along c": {"the hops in one period of r²SCAN's route, each in some orientation and sense": [11, 10, 7, 5, 9, 11, 10, 7, 5, 9], "limiting hop": {"r²SCAN": 11, "PBEsol": 9, "RPBE": 11}, "migration barrier, eV": {"r²SCAN": 2.87, "PBEsol": 2.75, "RPBE": 2.59, "spread": "0.28 eV, or 10% of their mean size"}, "form 1 isn't on this route, whose barrier from its own lowest form is, in eV": {"r²SCAN": 2.53, "PBEsol": 2.46, "RPBE": 2.28}, "each method's limiting saddle over the plain Si vacancy, eV": {"r²SCAN": 2.3, "PBEsol": 2.23, "RPBE": 2.11}, "activation energy, with its formation, eV": {"r²SCAN": 5.11, "PBEsol": 5.16, "RPBE": 4.71, "spread": "0.45 eV, or 9% of their mean size"}, "r²SCAN migration volume": 0.8, "rates": {"r²SCAN unstable mode, i THz": 4.4, "r²SCAN Vineyard prefactor from form 1, in the fixed cell, THz": 820.0, "prefactor with thermal expansion, as used, THz": 1300.0, "prefactor in a method with another limiting hop or lowest form, from r²SCAN's vibrations of those, with thermal expansion, as used, THz": {"PBEsol": 1300.0}, "log10 of the passages over one such saddle each way, per second, over the number of defects in the lowest form": {"100 °C": {"r²SCAN": -23.7, "PBEsol": -22.0, "RPBE": -19.9, "spread": 3.8}, "300 °C": {"r²SCAN": -10.1, "PBEsol": -9.1, "RPBE": -7.7, "spread": 2.4}, "400 °C": {"r²SCAN": -6.4, "PBEsol": -5.5, "RPBE": -4.3, "spread": 2.1}}}, "log10 of the defect's own diffusion coefficient at 300 °C, in cm²/s": {"r²SCAN": -24.9, "PBEsol": -24.0, "RPBE": -22.6}, "limiting saddle, in r²SCAN": {"moving atoms": [{"element": "Si", "off the straight line": 0.03, "neighbours": {"Ru": "1 at 2.45, 1 at 2.49, 1 at 2.51, 1 at 2.53, 1 at 2.83, 1 at 3.06, 2 at 3.09", "Si": "2 at 2.59, 1 at 3.09"}, "Bader charge": 0.45, "Bader volume": 12.8}, {"element": "Ru", "off the straight line": 0.06, "neighbours": {"Si": "3 at 2.48, 1 at 2.99", "Ru": "1 at 2.49, 1 at 2.62, 1 at 2.67, 1 at 2.69, 1 at 2.79, 1 at 2.83, 2 at 2.87"}, "Bader charge": -0.3, "Bader volume": 15.0}], "structure": {"elements, in order": "Si31Ru64", "positions": [[-4.2134, -0.9744, 11.8315], [-3.8026, -3.0585, 8.1223], [-1.5996, -0.9868, 14.0044], [-0.9926, 1.076, 10.3894], [-4.1904, 2.9677, 11.7783], [-3.7098, 1.0885, 8.0684], [-1.5088, -5.0214, 6.634], [-1.0297, 0.9407, 2.9671], [-4.2376, -5.015, 11.7977], [-3.6912, 0.9863, 15.5187], [-1.5768, 3.0272, 6.6434], [-1.0923, 5.0277, 10.3058], [-4.1187, -0.9845, 4.4848], [-3.7339, 5.0273, 8.1643], [-2.2564, -1.014, 8.4947], [-6.3339, 5.0097, 10.3789], [-9.4948, -1.0277, 19.2011], [-8.906, -3.0043, 15.4855], [-6.75, -0.9947, 6.6061], [-6.3303, 1.0141, 10.3438], [-9.5044, 3.0414, 11.7622], [-8.9491, 0.9932, 8.0875], [-6.8379, 3.0095, 14.0402], [-6.3337, 1.0016, 17.751], [-9.4569, -5.0209, 11.7687], [-8.9716, 1.0224, 15.4688], [-6.8527, -4.9966, 14.0509], [-6.3106, -3.0076, 10.3677], [-9.4885, -0.9897, 11.8204], [-8.9312, 5.0166, 15.4918], [-6.8127, -0.9979, 14.0197], [-5.1384, -1.0101, 9.5324], [-0.1236, 5.0058, 5.2589], [-1.183, -2.9813, 10.2267], [-2.7453, -2.9975, 13.2333], [-3.5863, -3.0028, 10.6032], [-1.7606, -0.9408, 11.5414], [-0.8353, -2.9273, 7.7638], [-4.3636, -0.9986, 14.3178], [-5.1917, 3.0214, 9.5092], [-0.0734, 0.9936, 12.6568], [-2.5512, 3.0528, 8.9472], [-2.7171, 1.0455, 13.2172], [-3.4611, 0.9826, 10.513], [-1.76, 3.0365, 11.5663], [-0.9584, 0.9676, 7.8507], [-4.3884, 2.9794, 14.2904], [-5.1854, -5.0153, 9.5], [-0.0884, 1.0283, 5.2699], [-2.4876, -4.8799, 8.9819], [-2.6791, 1.0039, 5.84], [-3.4749, -6.9952, 10.5631], [-1.7529, 2.9509, 4.1425], [-0.8968, -7.015, 7.8758], [-4.4023, 3.0473, 6.8762], [-5.1867, -0.996, 16.9362], [-0.0798, -3.0157, 5.1828], [-2.5229, 6.9874, 9.0012], [-2.6637, -3.0235, 5.8869], [-3.515, 5.0149, 10.6343], [-1.7036, -1.0099, 4.28], [-0.8638, 5.0259, 7.8266], [-4.2672, -1.0048, 6.9918], [-10.4552, -0.9206, 16.8674], [-5.3301, 5.0165, 12.6603], [-7.8535, -0.9686, 16.2933], [-7.9887, 5.018, 13.1885], [-8.8137, -2.9942, 17.9599], [-7.0527, 7.0051, 11.5495], [-6.1839, -2.9941, 15.2827], [-9.6619, 7.012, 14.2925], [-10.4405, -5.0524, 16.8467], [-5.3337, 1.0043, 12.6275], [-7.8155, 2.9811, 8.9439], [-7.982, 0.9974, 13.1947], [-8.7933, 1.0107, 10.5987], [-7.0413, 3.0094, 11.5679], [-6.1324, 1.0028, 7.8638], [-9.645, 3.0221, 14.2676], [-10.4525, 3.0242, 16.8667], [-5.3254, 0.9701, 5.2553], [-7.8181, 2.9951, 16.3358], [-7.9659, -7.0127, 13.193], [-8.794, 0.9958, 17.9798], [-7.0034, -5.0067, 11.5759], [-6.1449, 1.0046, 15.2508], [-9.6183, -5.0076, 14.252], [-10.4201, -1.0233, 9.5096], [-5.3588, -2.9719, 12.6635], [-7.7786, -0.9815, 8.93], [-7.9953, -2.9788, 13.1907], [-8.7377, -3.0039, 10.5747], [-7.0316, -0.9874, 11.5412], [-6.1908, -2.9932, 7.8721], [-9.7518, -0.9876, 14.2772]]}}}}, "for reference, copper's vacancy, calculated alike": {"migration barrier, eV": {"r²SCAN": 0.81, "PBEsol": 0.82, "RPBE": 0.69}, "activation energy, with its formation, eV": {"r²SCAN": 1.96, "PBEsol": 2.07, "RPBE": 1.68}}, "run_times": ["r²SCAN relaxation of the crystal, and its stresses in each functional, in our DFT code (12 atoms): 157 s on 16 vCPUs (AMD EPYC).", "r²SCAN relaxation in our DFT code, 2 runs (95 to 96 atoms): 36 to 113 s each on 16 vCPUs (AMD EPYC).", "r²SCAN single point, with a search for lower electronic states, in our DFT code (96 atoms): 436 s on 16 vCPUs (AMD EPYC).", "PBEsol single point, with a search for lower electronic states, in our DFT code (96 atoms): 213 s on 16 vCPUs (AMD EPYC).", "RPBE single point, with a search for lower electronic states, in our DFT code (96 atoms): 205 s on 16 vCPUs (AMD EPYC).", "r²SCAN vibrations in our DFT code, 5 runs (95 to 96 atoms): 33 to 1,017 s each on one H200.", "search for forms and paths on a learned potential (95 atoms): 4,070 s on 16 vCPUs (AMD EPYC).", "r²SCAN single points on proposed structures in our DFT code, 10 runs (95 atoms): 179 to 436 s each on 16 vCPUs (AMD EPYC).", "r²SCAN relaxation in our DFT code, 13 runs (95 atoms): 10 to 18 s each on one H200.", "r²SCAN climbing-image elastic band in our DFT code, 11 runs (95 atoms): 31 to 52 s each on one H200.", "r²SCAN single point, with a search for lower electronic states, in our DFT code, 23 runs (95 atoms): 21 to 33 s each on one H200.", "PBEsol single point, with a search for lower electronic states, in our DFT code, 23 runs (95 atoms): 13 to 25 s each on one H200.", "RPBE single point, with a search for lower electronic states, in our DFT code, 23 runs (95 atoms): 15 to 25 s each on one H200."]}